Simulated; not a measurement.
{"formula": "Ba5Ga2As", "space_group": "I4/mcm", "property": "plasma frequency and Fermi velocity", "method": {"name": "r²SCAN", "program": "The DFT code and BoltzTraP2 26.3.1", "known_error": "In our tests on 28 metals, its plasma frequencies missed the measured ones by 13% in the median and were mostly too high, most of all in the magnets Fe and FeSn, at 1.7 and 2.6 times the measured."}, "notes": ["BoltzTraP2 interpolated the bands from 625 irreducible k-points. The sums over the Fermi surface are at 300 K, without spin–orbit coupling. The plasma frequency is Drude's, unscreened. All electrons are taken to have one mean free path λ, which isn't calculated. Correlations that make electrons heavier are left out.", "These are the figures of the magnetic order that is given, and can change much with that order."], "caution": "The crystal's structure or ground state is in some doubt; see the notes after the results.", "structure": {"cell": {"a": 8.746, "c": 16.024}, "sites": [["Ba", "4c", 0, 0, 0], ["Ba", "16l", 0.1805, 0.6805, 0.1473], ["Ga", "8h", 0.3978, 0.8978, 0], ["As", "4a", 0, 0, 0.25]], "relaxed_in": "r²SCAN", "starting_structure": "a guess, made by putting other elements into a known structure and scaling its cell"}, "values": {"plasma_frequency_eV": 1.85, "rms_fermi_velocity_1e5_m_per_s": 3.55, "resistivity_times_mean_free_path_1e-16_ohm_m2": 54.2, "lowest_plasma_frequency_eV": 1.0, "highest_plasma_frequency_eV": 2.15, "resistivity_times_mean_free_path_along_best_axis_1e-16_ohm_m2": 40.5, "resistivity_times_mean_free_path_along_worst_axis_1e-16_ohm_m2": 170, "spin_polarisation_of_current_percent": 6}, "ground_state": {"method": "r²SCAN", "program": "dft", "energy_above_hull_meV_per_atom": 35, "magnetic_order": "ferromagnetic", "kind_of_order_is_decided_in_this_method": false}, "notes_on_the_results": {"notes": ["The plasma frequency is 2.15 eV in the ab plane and 1.00 along c, with a root mean square of 1.85.", "The resistivity times λ is 40.5 × 10⁻¹⁶ Ω m² in the ab plane and 170 along c, with a harmonic mean of 54.2.", "The mean plasma frequency is 1.35 eV for the majority spin and 1.27 eV for the minority spin, which add in squares. In these sums the two spins have 0.26 and 0.14 states per eV and atom, with root-mean-square velocities of 3.23 and 4.06 × 10⁵ m/s. With one relaxation time, the current's spin polarisation is 6%, in favour of the majority spin.", "The remaining notes are on the crystal's structure and ground state.", "The magnetic order is undecided, since the lowest states are too close to rank with confidence. DFT often gives a metal weak moments that the real one lacks, so this one's may not be real."]}, "run_times": {"this_property": ["r²SCAN single point with band energies, 9 runs (16 atoms, 147 k-points, spin-polarised): from 38 s (bands at 20 k-points) to 6.1 min (bands at 625 k-points) on 16 vCPUs, summing to 28 min.", "BoltzTraP2, band interpolation and Boltzmann transport, 5 runs (16 atoms): from 3 s (14 bands, 20 irreducible k-points) to 9 s (15 bands, 625 irreducible k-points) on 4 vCPUs (AMD EPYC), summing to 25 s.", "Together these used 7.4 vCPU-hours."]}}